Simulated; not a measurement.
{"property": "cleavage", "host": "SiC", "host_structure": "zinc-blende", "plane": "(1 0 0)", "series": ["The cleavage of zinc-blende SiC", "The cleavage of zinc-blende crystals on (1 0 0)"], "definition": "The work of separation is the energy to part the crystal at a cut, per unit area, and so is the sum of the two new faces' energies. The rigid one moves the two sides apart with no atom relaxed, and the traction is its slope with the opening. The cut is the one with the lowest relaxed work that was found in the plane's own cell, and the lowest work also counts any wider cell that was searched. Griffith's toughness is the stress intensity at which a sharp mode-I crack on this plane releases the lowest work, by anisotropic elasticity in plane strain. It is given as a range over the directions of the crack's front. It leaves out lattice trapping and plastic flow, so a ductile metal's real toughness is far higher. The z axis is the plane's normal, so a slab's upper face is (1 0 0).", "method": "r²SCAN in VASP 6.6.1 (a patched build), on 18 atoms that are 19.6 Å thick, in a cell of 3.08 × 3.08 Å, with about 12.5 Å of vacuum once they're apart. The learned potential PET-MAD ranked 1 cut of the plane's own cell, and searched the lowest for other forms, in 58 relaxations from shakes and bursts of heat. It searched 3 doubled cells and the 2×2 one likewise, for reconstructions and stepped cuts, in 6462 more. r²SCAN then relaxed the starts that are listed, and every value and structure here is DFT's. No atom was added or removed, and a reconstruction of a longer period would be missed. Proposed forms in which a layer peels off were left out, since in a metastable crystal they begin another phase. So were clean faces on which the search's heat or hard shakes had put an atom on another element's site, or sunk one metal below another, which takes diffusion. The slab's middle, with 4 of its atoms, was held as in the crystal. The rest was relaxed on 64 k-points, and the energy is on 144 k-points, with Gaussian smearing of 0.1 eV and, where its faces differ, a dipole correction. A relaxation had that only if the slab has a gap and its two vacuum levels differ by over 1 eV. The closed cell has the same points in the plane, and its cut was opened by lengthening its third vector, with fewer points along that as it opens. All values are from plane waves to 600 eV and the PAW datasets Si and C_GW_new. Stresses were corrected for the basis's Pulay stress. Moments, parallel on each face, were tried on the atoms that lose bonds, in the rigid cut and in any low slab with a gap under 0.6 eV. A magnetic state is given if it's over 4 meV lower, so where moments are just setting in, a traction can be too high by a few per cent of the peak. PBEsol and r²SCAN+rVV10 repeated the key energies, and the traction at r²SCAN's peak, as single points on its structures, strained to their own lattices, but for r²SCAN+rVV10, which is on r²SCAN's. HSE06 repeated the relaxed work on the unstrained structures and 25 k-points, with r²SCAN's change to the finer mesh added. The other functionals had the starting moments of r²SCAN's magnetic states, and tried no others. Bader's charges are from critic2. Neighbours are listed out to 2.30 Å, or to 1.22 times the nearest one's distance if that is more, and gaps are those on the k-mesh. There is no spin–orbit coupling, zero-point motion or temperature.", "known_errors": "On the cases calculated so far, the main method missed its check against published measurements, most of them taken from abstracts or at second hand: Griffith's toughness was off by 31% (0.18 MPa√m) at the median of 37 measured planes of brittle crystals, and too low in 25, and the order was right in 92% of the pairs whose measurements differ by over 30%. The plane of lowest toughness was one that is seen to cleave most readily in 36 of 47 crystals. In a sample of planes, a finer k-mesh or a thicker slab moved the work by under 1%, but by 3% where a face reconstructs deeply. Single points in a second code, our DFT code, on the same structures gave most works within 2%, and all within about 4%. With dispersion a slab still attracts its images: twice the vacuum raised such functionals' works by up to 0.013 J/m², which is 3% of a layered crystal's. A harder search of the wider cells was then added wherever a wider form competes, except in metallic elements, but such a plane may have a still lower one. The traction is that of the cut of the lowest rigid work, and on the learned potential another cut's peak is over 10% lower in 4% of planes.", "doubts": ["Some of these results are doubtful; see the notes after them."], "rigid_work_of_separation_J_per_m2": {"r2SCAN": 10.69, "PBEsol": 10.6, "r2SCAN+rVV10": 11.12}, "relaxed_work_of_separation_J_per_m2": {"r2SCAN": 9.91, "PBEsol": 9.44, "r2SCAN+rVV10": 10.36, "HSE06": 10.36}, "relaxed_work_of_separation_in_a_wider_cell_J_per_m2": {"r2SCAN": 6.98, "PBEsol": 6.8, "r2SCAN+rVV10": 7.43, "HSE06": 7.11}, "agreement_on_the_lowest_work": "The methods span 0.63 J/m², or 9% of their mean size.", "peak_traction_GPa": {"r2SCAN": 90.3, "PBEsol": 84.8, "r2SCAN+rVV10": 90.9}, "agreement_on_the_traction": "The methods span 6.1 GPa, or 7% of their mean size.", "opening_at_the_peak_r2SCAN_ang": 0.6, "Griffith_toughness_r2SCAN_MPa_sqrt_m": [1.77, 1.8], "stiffness_along_the_normal_r2SCAN_GPa": 415, "cut": {"bonds_broken_in_the_cell": "2 Si–C of 1.89 Å", "outermost_atoms": "1 Si on the upper face and 1 C on the lower", "gap_between_its_atomic_planes_ang": 1.09, "bonds_broken_per_nm2": 21.1, "rigid_work_per_broken_bond_r2SCAN_eV": 3.16}, "perfect_crystal_r2SCAN": {"space_group": "F-43m (216)", "conventional_cell_to_which_the_indices_refer": {"a_ang": 4.355}, "gap_eV": 1.72, "atoms": [{"element": "C", "neighbours_ang": "4 Si at 1.886", "bader_charge_e": -2.75}, {"element": "Si", "neighbours_ang": "4 C at 1.886", "bader_charge_e": 2.75}]}, "rigid_opening_r2SCAN": {"columns": ["opening_ang", "energy_J_per_m2", "traction_GPa", "gap_eV", "largest_moment_muB"], "rows": ["0 | 0.0 | 0.0 | 1.72 | –", "0.15 | 0.324 | 41.7 | 1.45 | –", "0.3 | 1.197 | 72.8 | 0.66 | –", "0.45 | 2.439 | 88.6 | 0.0 | –", "0.54 | 3.24 | 89.6 | 0.0 | –", "0.6 | 3.779 | 90.3 | 0.0 | –", "0.8 | 5.502 | 80.6 | 0.0 | 0.14", "1.05 | 7.364 | 65.7 | 0.0 | –", "1.4 | 9.19 | 35.5 | 0.0 | 0.2", "1.9 | 10.133 | 9.43 | 0.0 | 0.52", "2.6 | 10.513 | 2.77 | 0.0 | 0.56", "3.6 | 10.649 | 0.56 | 0.0 | 0.57", "apart | 10.685 | – | 0.0 | 0.57"]}, "starts_on_the_coarser_mesh_r2SCAN": [{"start": "the rigid cut", "work_J_per_m2": 10.92}, {"start": "the potential's lowest", "work_J_per_m2": 9.91, "ended": "as the one given"}, {"start": "a trial of moments", "work_J_per_m2": 10.36}, {"start": "a shake of the best", "work_J_per_m2": 9.91}, {"start": "the potential's lowest", "cells": 2, "work_J_per_m2": 6.98, "ended": "as the one given"}, {"start": "the potential's lowest", "cells": 2, "work_J_per_m2": 7.06}, {"start": "the potential's lowest", "cells": 4, "cut": "another, which is stepped", "work_J_per_m2": 8.09}, {"start": "a trial of moments", "cells": 4, "cut": "another, which is stepped", "work_J_per_m2": 8.0}, {"start": "a shake of the best", "cells": 2, "work_J_per_m2": 6.98}], "relaxed_slab_r2SCAN": {"slab_gap_eV": 0.0, "work_function_eV": {"upper_face": 5.62, "lower_face": 5.73}, "outermost_atoms_of_the_upper_face": [{"element": "Si", "depth_ang": 0.0, "moved_outwards_ang": 0.01, "moved_sideways_ang": 0.0, "neighbours_ang": "2 C at 1.900", "bader_charge_e": 1.33}, {"element": "C", "depth_ang": 1.11, "moved_outwards_ang": -0.01, "moved_sideways_ang": 0.0, "neighbours_ang": "2 Si at 1.879, 2 Si at 1.900", "bader_charge_e": -2.72}, {"element": "Si", "depth_ang": 2.19, "moved_outwards_ang": 0.0, "moved_sideways_ang": 0.0, "neighbours_ang": "4 C at 1.883", "bader_charge_e": 2.75}], "outermost_atoms_of_the_lower_face": [{"element": "Si", "depth_ang": 0.0, "moved_outwards_ang": 1.39, "moved_sideways_ang": 2.18, "neighbours_ang": "2 C at 1.913", "bader_charge_e": 1.27}, {"element": "C", "depth_ang": 1.14, "moved_outwards_ang": -0.83, "moved_sideways_ang": 2.18, "neighbours_ang": "1 C at 1.343, 2 Si at 1.913", "bader_charge_e": -1.24}, {"element": "C", "depth_ang": 2.48, "moved_outwards_ang": 0.0, "moved_sideways_ang": 0.0, "neighbours_ang": "1 C at 1.343, 2 Si at 1.875", "bader_charge_e": -1.4}], "structure": {"cell_ang": [[3.079, 0.0, 0.0], [0.0, 3.079, 0.0], [0.0, 0.0, 31.0]], "atoms_ang": ["C -3.079 -1.540 7.083", "Si 0.001 0.000 5.947", "C 0.001 1.539 8.426", "Si 3.080 3.079 9.497", "C 1.541 3.079 10.599", "Si 4.620 4.619 11.695", "C 3.080 4.619 12.779", "Si 6.160 6.158 13.871", "C 4.620 6.158 14.960", "Si 7.699 7.698 16.049", "C 6.160 7.698 17.137", "Si 9.239 9.238 18.229", "C 7.699 9.238 19.314", "Si 10.779 10.777 20.407", "C 9.239 10.777 21.492", "Si 12.318 12.317 22.582", "C 10.779 12.317 23.660", "Si 13.858 13.857 24.773"]}}, "slab_in_the_wider_cell_r2SCAN": {"cell": "4.35 × 4.35 Å", "sort": "a reconstruction of the same cut", "slab_gap_eV": 0.17, "ionisation_energy_of_the_highest_filled_level_which_may_be_a_surface_state_eV": {"upper_face": 5.59, "lower_face": 5.7}, "outermost_atoms_of_the_upper_face": [{"element": "Si", "depth_ang": 0.0, "neighbours_ang": "2 C at 1.898", "bader_charge_e": 1.34}, {"element": "C", "depth_ang": 1.09, "neighbours_ang": "2 Si at 1.881, 2 Si at 1.898", "bader_charge_e": -2.72}, {"element": "Si", "depth_ang": 2.18, "neighbours_ang": "3 C at 1.881, 1 C at 1.890", "bader_charge_e": 2.75}], "outermost_atoms_of_the_lower_face": [{"element": "C", "depth_ang": 0.0, "neighbours_ang": "1 C at 1.228, 1 Si at 1.829", "bader_charge_e": -0.76}, {"element": "Si", "depth_ang": 1.32, "neighbours_ang": "1 C at 1.829, 2 C at 1.892", "bader_charge_e": 2.09}, {"element": "C", "depth_ang": 2.37, "neighbours_ang": "4 Si at 1.889", "bader_charge_e": -2.7}], "structure": {"cell_ang": [[3.079, -3.079, 0.0], [3.079, 3.079, 0.0], [0.0, 0.0, 31.0]], "atoms_ang": ["C -1.540 -0.614 6.059", "Si 1.539 1.201 7.380", "C -0.001 1.540 8.427", "Si 3.041 3.079 9.516", "C 1.539 3.079 10.626", "Si 4.619 4.611 11.694", "C 3.079 4.619 12.782", "Si 6.158 6.159 13.871", "C 4.619 6.159 14.960", "Si 7.698 7.698 16.049", "C 6.158 7.698 17.137", "Si 9.238 9.239 18.226", "C 7.698 9.238 19.315", "Si 10.781 10.778 20.404", "C 9.238 10.778 21.483", "Si 12.317 12.330 22.579", "C 10.777 12.317 23.660", "Si 14.045 13.857 24.754", "C -1.540 0.614 6.059", "Si 4.619 1.879 7.380", "C 3.079 1.540 8.427", "Si 6.196 3.079 9.516", "C 4.619 3.079 10.584", "Si 7.698 4.627 11.694", "C 6.158 4.619 12.782", "Si 9.238 6.159 13.871", "C 7.698 6.159 14.960", "Si 10.777 7.698 16.049", "C 9.238 7.698 17.137", "Si 12.317 9.237 18.226", "C 10.777 9.238 19.315", "Si 13.853 10.778 20.404", "C 12.317 10.778 21.500", "Si 15.396 12.305 22.579", "C 13.857 12.317 23.659", "Si 16.748 13.857 24.754"]}}, "notes_on_the_results": {"doubts": ["The cut's two faces differ, and charge or a field can pass between them through so thin a slab. The work may then depend on its thickness. The rigid cut has no gap, as is usual for a polar cut, whose work may be much lower with a stepped cut in a larger cell than was searched.", "The grid moves Bader's charges by up to 0.18 e among a slab's like atoms, so their mean is given, and a smaller charge means nothing."]}, "run_times": ["r²SCAN relaxation of the crystal, in VASP (2 atoms): 84 s on 16 vCPUs (Intel Xeon).", "a search of cuts and their faces on the learned potential PET-MAD (18 atoms): 146 s on 16 vCPUs (Intel Xeon).", "r²SCAN relaxation of a slab, in VASP, 3 runs (18 atoms): 279 to 909 s each on 16 vCPUs (AMD EPYC, Intel Xeon).", "r²SCAN trial of moments, in VASP, 2 runs (18 atoms): 456 to 462 s each on 16 vCPUs (AMD EPYC).", "r²SCAN relaxation of a slab, from a shake, in VASP (18 atoms): 575 s on 16 vCPUs (AMD EPYC).", "r²SCAN single point of the closed cell, in VASP, 2 runs (18 atoms): 25 to 103 s each on 16 vCPUs (AMD EPYC).", "r²SCAN single point of a slab, in VASP, 3 runs (18 atoms): 97 to 2,247 s each on 16 vCPUs (AMD EPYC).", "r²SCAN single point of a partly opened cut, in VASP, 11 runs (18 atoms): 168 to 2,873 s each on 16 vCPUs (AMD EPYC, Intel Xeon).", "PBEsol relaxation of the crystal, in VASP (2 atoms): 13 s on 16 vCPUs (AMD EPYC).", "PBEsol single point of the closed cell, in VASP (18 atoms): 51 s on 16 vCPUs (AMD EPYC).", "PBEsol single point of a slab, in VASP, 2 runs (18 atoms): 85 to 246 s each on 16 vCPUs (AMD EPYC, Intel Xeon).", "PBEsol single point of a partly opened cut, in VASP (18 atoms): 112 s on 16 vCPUs (AMD EPYC).", "r²SCAN+rVV10 single point of the closed cell, in VASP (18 atoms): 125 s on 16 vCPUs (AMD EPYC).", "r²SCAN+rVV10 single point of a slab, in VASP, 2 runs (18 atoms): 298 to 889 s each on 16 vCPUs (AMD EPYC).", "r²SCAN+rVV10 single point of a partly opened cut, in VASP (18 atoms): 432 s on 16 vCPUs (AMD EPYC).", "HSE06 single point of the closed cell, in VASP (18 atoms): 148 s on 32 vCPUs (Intel Xeon).", "HSE06 single point of a slab, in VASP, 3 runs (18 to 36 atoms): 467 to 2,536 s each on 32 vCPUs (AMD EPYC, Intel Xeon).", "a search of faces in a wider cell on the learned potential PET-MAD, 13 runs (36 to 72 atoms): 762 to 9,074 s each on 16 vCPUs (AMD EPYC).", "r²SCAN relaxation of a slab, in VASP, 7 runs (36 to 72 atoms): 321 to 7,450 s each on 32 vCPUs (AMD EPYC, Intel Xeon).", "r²SCAN trial of moments, in VASP, 4 runs (36 to 72 atoms): 476 to 4,182 s each on 32 vCPUs (AMD EPYC, Intel Xeon).", "r²SCAN relaxation of a slab, from a shake, in VASP (36 atoms): 1,236 s on 32 vCPUs (AMD EPYC).", "r²SCAN single point of a slab, in VASP, 4 runs (36 atoms): 121 to 625 s each on 32 vCPUs (AMD EPYC, Intel Xeon).", "PBEsol single point of a slab, in VASP, 2 runs (36 atoms): 229 to 317 s each on 32 vCPUs (AMD EPYC).", "r²SCAN+rVV10 single point of a slab, in VASP, 2 runs (36 atoms): 587 to 630 s each on 32 vCPUs (AMD EPYC, Intel Xeon).", "r²SCAN phonons and stiffness of the unstrained crystal, in VASP (32 atoms): 985 s on 32 vCPUs (AMD EPYC)."]}